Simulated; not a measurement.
{"formula": "RaY2F8", "space_group": "C2/m", "property": "electric field gradients and quadrupole couplings", "method": {"name": "r²SCAN", "program": "dft", "known_error": "In our tests on 74 crystals, 83 quadrupole couplings of various elements lay typically 10% from the measured ones, and within 25% four times in five, though small ones can be far off."}, "notes": ["The gradients are for atoms at rest. Vzz is the tensor's principal value of largest size. A site's number counts its element's sites in the structure's order.", "We haven't compared a gradient at Ra with measurement, so the known error doesn't cover it.", "The values leave out spin–orbit coupling.", "The remaining notes are on the crystal's structure and ground state.", "Nearly all the compounds of Ra from which the hull is built are copies of like elements' compounds, so a missing competing phase is likelier than usual.", "The gap of a halide in r²SCAN is typically 25 to 35% too narrow, by our tests."], "caution": "Some of these results are doubtful; see the notes after them.", "values": {"sites": {"Ra": {"Vzz_1e21_V_per_m2": 5.93, "asymmetry": 0.43}, "Y": {"Vzz_1e21_V_per_m2": 3.49, "asymmetry": 0.08}, "F1": {"Vzz_1e21_V_per_m2": 4.0, "asymmetry": 0.15, "Vzz_axis": "along c"}, "F2": {"Vzz_1e21_V_per_m2": -4.31, "asymmetry": 0.6, "Vzz_axis": "at 77° to its shortest bond (to Y)"}, "F3": {"Vzz_1e21_V_per_m2": 1.89, "asymmetry": 0.81, "Vzz_axis": "at 32° to its shortest bond (to Y)"}}}, "structure": {"cell": {"a": 7.016, "b": 10.639, "c": 4.308, "beta": 98.88}, "sites": [["Ra", "2a", 0, 0, 0], ["Y", "4h", 0, 0.3248, 0.5], ["F", "4g", 0, 0.2641, 0], ["F", "4i", 0.3967, 0, 0.2294], ["F", "8j", 0.1869, 0.1422, 0.5582]], "relaxed_in": "r²SCAN", "starting_structure": "a guess, made by putting other elements into another crystal's structure, with its cell estimated from like compounds, by learned potentials and a fit to DFT's volumes"}, "ground_state": {"method": "r²SCAN", "program": "dft", "energy_above_hull_meV_per_atom": 0, "magnetic_order": "none"}, "notes_on_the_results": {"notes": ["By Löwdin's projections, F1's p orbital along the axis of Vzz holds 1.83 electrons, and the two across it 1.90 each on average; F2's p orbital along the axis of Vzz holds 1.91 electrons, and the two across it 1.86 each on average; F3's p orbital along the axis of Vzz holds 1.85 electrons, and the two across it 1.89 each on average. These counts move charge from anions to cations, so they compare only between sites with like neighbours, and to about 0.03 electron. In our tests an imbalance of under 0.2 electron followed the gradient poorly.", "Where the asymmetry is near 1, Vzz's sign and axis say little."]}, "run_times": {"this_property": ["r²SCAN single point with electric field gradients (11 atoms, 288 k-points): 15 s on 4 vCPUs (AMD EPYC).", "r²SCAN single point (11 atoms, 288 k-points): 52 s on 4 vCPUs (Intel Xeon).", "Together these used 4.5 vCPU-minutes."]}}